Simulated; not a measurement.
{"formula": "Lu15YO24", "space_group": "C2", "property": "effective masses", "method": {"name": "r²SCAN without spin–orbit coupling or phonons, as the bare bands' conductivity masses, averaged over each edge's carriers at 300 K", "program": "The DFT code and BoltzTraP2 26.3.1", "known_error": "We have no test on bands as narrow as its holes', whose masses depend strongly on the functional, and whose real carriers often hop as small polarons, while in our tests the electrons' masses of 12 semiconductors were 8% off HSE06's."}, "notes": ["A carrier's mass is the harmonic mean over directions.", "The distance to the next band is the least at one k-point, among the states within 0.1 eV of the edge.", "r²SCAN puts lutetium's filled 4f level too high, so it may form the valence top here or mix into it, where a real crystal's doesn't.", "The remaining notes are on the crystal's structure and ground state.", "The gap in r²SCAN is typically 20 to 30% too narrow, by our tests."], "structure": {"cell": {"a": 14.66, "b": 10.375, "c": 10.372, "beta": 134.95}, "sites": [["Lu", "2a", 0, -0.0003, 0], ["Lu", "2a", 0, 0.5, 0], ["Lu", "2b", 0, 0.0663, 0.5], ["Lu", "4c", 0.0331, 0.2822, 0.7838], ["Lu", "4c", 0.0337, 0.7836, 0.2833], ["Lu", "4c", 0.2493, 0.0326, 0.0319], ["Lu", "4c", 0.2496, 0.0333, 0.5332], ["Lu", "4c", 0.2494, 0.2836, 0.2493], ["Lu", "4c", 0.2492, 0.7821, 0.2484], ["Y", "2b", 0, 0.5653, 0.5], ["O", "4c", 0.1083, 0.1531, 0.0111], ["O", "4c", 0.1082, 0.653, 0.2055], ["O", "4c", 0.1083, 0.9131, 0.511], ["O", "4c", 0.1104, 0.4108, 0.71], ["O", "4c", 0.1192, 0.8808, 0.9778], ["O", "4c", 0.1201, 0.1859, 0.4789], ["O", "4c", 0.1199, 0.381, 0.2618], ["O", "4c", 0.1214, 0.6862, 0.7648], ["O", "4c", 0.1522, 0.1404, 0.7821], ["O", "4c", 0.1522, 0.4247, 0.0227], ["O", "4c", 0.1531, 0.9247, 0.2829], ["O", "4c", 0.1549, 0.6437, 0.5235]], "relaxed_in": "r²SCAN", "starting_structure": "a guess, made by putting other elements into another crystal's structure, and relaxing or resizing it with learned potentials"}, "values": {"electron_mass_mₑ": 0.46, "electron_density_of_states_mass_mₑ": 0.45, "effective_density_of_conduction_states_at_300_K_per_cm3": 7.6e+18, "conduction_bottom_at": "Γ", "distance_to_the_next_conduction_band_eV": 0.89, "hole_mass_mₑ": 3.9, "hole_masses_by_direction_mₑ": {"at 5° from a": 3.4, "at 5° from the normal to the ab plane": 4.2, "along b": 4.4}, "hole_density_of_states_mass_mₑ": 4.7, "effective_density_of_valence_states_at_300_K_per_cm3": 2.5e+20, "valence_top_at": "Γ", "distance_to_the_next_valence_band_eV": 0.0}, "ground_state": {"method": "r²SCAN", "program": "dft", "energy_above_hull_meV_per_atom": 1, "magnetic_order": "none"}, "run_times": {"this_property": ["r²SCAN single point with band energies, 7 runs (40 atoms, 24 k-points): from 51 s (bands at 32 k-points) to 3.7 min (bands at 217 k-points) on 16 vCPUs (AMD EPYC), summing to 18 min.", "BoltzTraP2, band interpolation and Boltzmann transport (40 atoms, 15 bands, 374 irreducible k-points): 6 s on 4 vCPUs (Intel Xeon).", "Together these used 4.7 vCPU-hours."]}}